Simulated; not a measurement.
{"formula": "Ca5P4", "space_group": "Cmce", "property": "Bader charges", "method": {"name": "r²SCAN, with Bader's analysis of the density", "program": "our DFT code", "known_error": "In our tests on over 100 crystals, our DFT code's and VASP's mean charges of an element differed by 0.01 e in the median, and by about 0.3 e at most, in perchlorates, where our DFT code's match a calculation with all the electrons."}, "notes": ["Sites are numbered by element in the order of the structure's list, and are given only where an element's atoms differ by 0.05 e or more.", "A Bader charge is not an oxidation state: in a salt it's usually smaller, and in an alloy it also counts how the atoms share the space.", "Our own script averages the atoms' charges, and gives any maximum of the density on a bond between two like atoms of a non-metal or metalloid to those atoms."], "structure": {"cell": {"a": 14.906, "b": 7.499, "c": 7.532}, "sites": [["Ca", "4a", 0, 0, 0], ["Ca", "16g", 0.147, 0.1688, 0.3364], ["P", "8d", 0.1962, 0, 0], ["P", "8f", 0, 0.1076, 0.6073]], "relaxed_in": "r²SCAN", "starting_structure": "a guess, made by putting other elements into another crystal's structure, and relaxing or resizing it with learned potentials"}, "values": {"mean_charges_e": {"Ca": 1.41, "P": -1.76}, "charges_of_unlike_sites_e": {"P1": -2.06, "P2": -1.45}, "mean_basin_volumes_Å3": {"Ca": 14.3, "P": 34.8}}, "ground_state": {"method": "r²SCAN", "program": "our DFT code", "energy_above_hull_meV_per_atom": 0, "magnetic_order": "none"}, "notes_on_the_results": {"notes": ["The remaining notes are on the crystal's structure and ground state.", "The crystal's relaxation began in space group Pnma with 36 atoms in the primitive cell, and ended within 0.03 Å of the higher symmetry of space group Cmce.", "At its size, the gap in r²SCAN is typically 20 to 40% too narrow, by our tests, and can be under half the real one."]}, "run_times": {"this_property": ["Our DFT code, r²SCAN single point with Bader charges (18 atoms, 90 k-points): 40 s on 4 vCPUs (Intel Xeon)."]}}